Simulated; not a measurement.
{"material": "P-4m2 CdZnTe₂(100) [zincblende (110)] on Pnma BaH₂(001)", "family": "junctions of semiconductors and insulators", "design": {"substrate": "BaH2", "film": "CdZnTe2", "fit": 1}, "method": "One abrupt interface between two stoichiometric slabs in vacuum, at 0 K, with the film strained to the substrate. Indices are on the axes of each space group's standard setting. Each crystal was relaxed beforehand in r²SCAN+rVV10 in VASP. The learned potential PET-MAD ranked its faces and endings, and with D3 chose the arrangement, and but for magnetic metals and some other magnets set the film's thinning and inner displacements and each slab's far face, which DFT holds as they are. r²SCAN+rVV10 in our DFT code (PAW, 480 eV, dipole correction) relaxed up to 6 Å on each side of the interface, and the same atoms of each slab alone, for up to three pairs of endings. The values are those of the pair with the highest work of separation less the cost of its two cuts, which is the potential's less what the bare slabs gain in DFT. Band edges are those of the unstrained bulk crystals in HSE06, plus any spin–orbit shift from r²SCAN in VASP, lined up by the atoms' potentials in each slab's middle, and followed to the interface along any field there.", "check_against_measurements": {"summary": "The valence offsets were compared with published measurements on 103 pairs, whatever face was measured, and the conduction offsets on 40, many of them derived from measured gaps. They were 0.91 and 0.93 eV off (root mean square). Half of the valence offsets were within 0.38 eV, but 19 missed by over 1 eV, and the worst by 3.9 eV. Sorted afterwards, those with a face that is said to be made neutral by a partly filled plane, or with a warning of a field, did no better than predicting no change, and those with a gap of over 6 eV were about 1.2 eV off. The work and the dipole are unchecked. About a fifth of the library was added after this comparison: most of its magnets, ordered alloys and semimetals, every crystal of over 24 atoms, and those with Pr, Nd or a noble gas.", "properties": {"valence offset": {"bar": "missed, with a mean error in a change of 0.92 eV, against a bar of 0.35 and 1.76 for predicting no change", "least_change_taken_as_resolved": "0.95 eV"}, "conduction offset": {"bar": "missed, with a mean error in a change of 0.70 eV, against a bar of 0.35 and 1.42 for predicting no change", "least_change_taken_as_resolved": "0.95 eV"}}}, "warnings": ["Under this face, CdZnTe₂'s ordered cell has planes with unlike shares of Cd and Zn, where a random alloy's are alike. So its bare levels and the values belong to this ordering and ending, and needn't be the alloy's.", "CdZnTe₂ is a small ordered cell, which stands for a crystal whose mixed atoms are usually disordered. Its gap and band edges may differ from a random one's by a few tenths of an eV.", "Nothing tests how far the two crystals would react in time, or whether this interface could be grown. Other faces, endings or oxygen contents can give very different values."], "caution": "Some of these results are doubtful; see the notes after them.", "substrate": {"formula": "BaH2", "space_group": "Pnma", "lattice_lengths_A": [6.746, 4.127, 7.827], "face": "(001)", "cells_in_the_ending": 1, "outer_planes_before_relaxing": "H, Ba at 0.5 Å, H at 0.9 Å, H at 2.0 Å", "on_the_relaxed_bare_face": "each element's outermost atom lies at a depth of 0.0 Å for H and 0.3 Å for Ba", "hse06_gap_eV": 3.88, "r2scan_rvv10_gap_without_spin_orbit_coupling_eV": 3.29, "spin_orbit_coupling_included": true, "bare_ionisation_energy_eV": 4.52, "bare_electron_affinity_eV": 0.64}, "film": {"formula": "CdZnTe2", "space_group": "P-4m2", "lattice_lengths_A": [4.431, 4.431, 6.381], "face": "(100)", "cells_in_the_ending": 1, "outer_planes_before_relaxing": "CdTe, ZnTe at 2.2 Å", "on_the_relaxed_bare_face": "each element's outermost atom lies at a depth of 0.0 Å for Te, 0.7 Å for Cd and 2.3 Å for Zn", "note": "The lattice lengths are the unstrained crystal's, and the bare levels the strained film's.", "hse06_gap_eV": 1.53, "r2scan_rvv10_gap_without_spin_orbit_coupling_eV": 1.36, "spin_orbit_coupling_included": true, "bare_ionisation_energy_eV": 5.31, "bare_electron_affinity_eV": 3.78}, "fit": "5 cells of CdZnTe₂(100) on 5 of BaH₂(001), with [011] along [1-10], in 139.2 Å² and 250 atoms; the film is strained by +1.8% and −3.3% in the plane and +0.6% along its normal", "values": {"valence_offset_eV": 1.38, "conduction_offset_eV": -0.97, "work_of_separation_J_per_m2": 0.71, "shortest_distance_across_A": 1.83, "interface_dipole_eV": 2.16, "alignment": "straddling (type I), with the lower conduction edge in CdZnTe₂ and the higher valence edge in CdZnTe₂"}, "standard_errors": {}, "definitions": {"valence_offset_eV": "The film's valence edge less the substrate's.", "conduction_offset_eV": "The film's conduction edge less the substrate's.", "work_of_separation_J_per_m2": "The energy to part the interface into two relaxed slabs, with the film still strained.", "shortest_distance_across_A": "The shortest distance between an atom of the substrate and one of the film.", "interface_dipole_eV": "How far joining raises the film's levels against the substrate's, from where a common vacuum level puts them."}, "search": ["the learned potential PET-MAD, with D3's dispersion, relaxed 32 placings of 2 pairs of endings, and has a work of separation of 0.69 J/m² for this one", "BaH₂ ends, before relaxing and in one cell of its face, in H, Ba at 0.5 Å, H at 0.9 Å, H at 2.0 Å", "CdZnTe₂ ends, before relaxing and in one cell of its face, in CdTe, ZnTe at 2.2 Å", "CdZnTe₂'s indices are on its ordered cell's axes, and its (100) is the (110) face of its parent zincblende"], "other_endings": ["in the same DFT with CdZnTe₂ ending in ZnTe, CdTe at 2.2 Å, which ranks 0.19 J/m² behind: valence offset +0.59 eV, conduction offset −1.77 eV, dipole +1.47 eV and work of separation 0.52 J/m², with a bare ionisation energy of 5.41 eV for CdZnTe₂ and Zn–H nearest across (its joined cell's furthest atom, of H, moved 3.16 Å; less sure, for a rearranged joined cell)"], "bonding": "shortest distance across 1.83 Å (Cd–H, the film's atom first); contacts within 1.17 times their covalent radii and 0.7 Å of both atoms' shortest: Cd–H 3.6 per nm² at 1.83–1.89 Å, Te–Ba 5.0 per nm² at 3.36–3.72 Å", "structure": {"cell_A": [[4.127, 6.746, 0.0], [-16.509, 6.746, 0.0], [0.0, 0.0, 53.76]], "symbols": "H Ba H H Ba H H Ba H H Ba H H Ba H H Ba H H Ba H H Ba H H Ba H H Ba H H Ba H H Ba H H Ba H H Ba H H Ba H H Ba H H Ba H H Ba H H Ba H H Ba H H Ba H H Ba H H Ba H H Ba H H Ba H H Ba H H Ba H H Ba H H Ba H H Ba H H Ba H H Ba H H Ba H H Ba H H Ba H H Ba H H Ba H H Ba H H Ba H H Ba H H Ba H H Ba H H Ba H H Ba H H Ba H H Ba H H Ba H H Ba H H Ba H H Ba H Zn Te Cd Te Zn Te Cd Te Zn Te Cd Te Zn Te Cd Te Zn Te Cd Te Zn Te Cd Te Zn Te Cd Te Zn Te Cd Te Zn Te Cd Te Zn Te Cd Te Zn Te Cd Te Zn Te Cd Te Zn Te Cd Te Zn Te Cd Te Zn Te Cd Te Zn Te Cd Te Zn Te Cd Te Zn Te Cd Te Zn Te Cd Te Zn Te Cd Te Zn Te Cd Te Zn Te Cd Te Zn Te Cd Te Zn Te Cd Te Zn Te Cd Te", "substrate_atoms": 150, "positions_from_the_learned_potential_A": [[-11.34, 6.55, 6.83], [-9.28, 11.82, 7.05], [-9.28, 9.26, 7.25], [-11.35, 11.06, 8.41], [-11.35, 8.48, 8.71], [-13.42, 6.5, 9.31], [-9.29, 9.92, 10.35], [-11.35, 11.87, 10.88], [-11.35, 7.72, 11.22], [-13.41, 5.76, 12.3], [-9.29, 8.37, 12.64], [-11.35, 10.32, 13.18], [-11.35, 6.95, 14.24], [-9.29, 11.74, 14.77], [-9.29, 9.14, 15.12], [-11.35, 11.1, 16.21], [-11.35, 8.5, 16.56], [-13.41, 6.55, 17.09], [-9.29, 9.92, 18.15], [-11.35, 11.87, 18.68], [-11.35, 7.73, 19.03], [-13.41, 5.8, 20.02], [-9.22, 8.35, 20.61], [-11.3, 10.25, 21.13], [-11.41, 7.08, 21.86], [-9.17, 12.04, 22.49], [-8.92, 9.68, 22.89], [-11.31, 11.64, 23.6], [-11.15, 9.01, 23.87], [-13.19, 8.75, 25.45], [-7.21, 6.55, 6.83], [-9.28, 5.08, 7.05], [-5.16, 9.26, 7.25], [-7.22, 11.06, 8.41], [-7.22, 8.48, 8.71], [-9.29, 6.5, 9.31], [-5.16, 9.92, 10.35], [-11.35, 5.12, 10.88], [-7.22, 7.72, 11.22], [-9.29, 5.76, 12.3], [-5.16, 8.37, 12.64], [-7.22, 10.32, 13.18], [-7.22, 6.95, 14.24], [-9.29, 4.99, 14.77], [-5.16, 9.14, 15.12], [-7.22, 11.1, 16.21], [-7.22, 8.5, 16.56], [-9.29, 6.55, 17.09], [-5.16, 9.92, 18.15], [-11.35, 5.13, 18.68], [-7.22, 7.73, 19.03], [-9.27, 5.76, 20.1], [-5.19, 8.4, 20.43], [-7.22, 10.48, 20.95], [-7.11, 6.98, 21.96], [-9.3, 5.08, 22.59], [-5.32, 9.23, 22.95], [-7.22, 11.32, 24.69], [-7.31, 8.42, 24.45], [-9.31, 7.42, 23.38], [-3.08, 6.55, 6.83], [-5.15, 5.08, 7.05], [-5.16, 2.51, 7.25], [-7.22, 4.31, 8.41], [-3.09, 8.48, 8.71], [-5.16, 6.5, 9.31], [-5.16, 3.17, 10.35], [-7.22, 5.12, 10.88], [-3.1, 7.72, 11.22], [-5.16, 5.76, 12.3], [-1.03, 8.37, 12.64], [-7.22, 3.57, 13.18], [-3.1, 6.95, 14.24], [-5.16, 4.99, 14.77], [-5.16, 2.39, 15.12], [-7.22, 4.36, 16.21], [-3.1, 8.5, 16.56], [-5.16, 6.55, 17.09], [-5.16, 3.17, 18.15], [-7.22, 5.13, 18.68], [-3.1, 7.73, 19.03], [-5.17, 5.78, 20.07], [-1.02, 8.26, 20.62], [-7.22, 3.51, 21.11], [-3.36, 7.08, 21.84], [-5.07, 5.17, 22.6], [-4.95, 2.74, 22.88], [-7.16, 4.59, 23.76], [-3.0, 8.76, 23.91], [-5.09, 7.03, 24.93], [-15.46, 6.55, 6.83], [3.1, 5.08, 7.05], [-13.41, 9.26, 7.25], [1.03, 4.31, 8.41], [1.03, 1.73, 8.71], [3.09, 6.5, 9.31], [-13.42, 9.92, 10.35], [1.03, 5.12, 10.88], [-15.48, 7.72, 11.22], [3.1, 5.76, 12.3], [-13.41, 8.37, 12.64], [1.03, 3.57, 13.18], [-15.48, 6.95, 14.24], [-13.41, 11.74, 14.77], [-13.41, 9.14, 15.12], [1.03, 4.36, 16.21], [1.03, 1.75, 16.56], [3.1, 6.55, 17.09], [-13.41, 9.92, 18.15], [1.03, 5.13, 18.68], [-15.48, 7.73, 19.03], [3.09, 5.69, 20.09], [-13.43, 8.37, 20.35], [0.99, 3.52, 20.89], [-15.43, 6.95, 21.79], [2.94, 4.86, 22.55], [-13.46, 8.9, 22.82], [0.97, 3.89, 23.84], [-15.44, 8.05, 24.32], [2.59, 6.28, 24.8], [1.05, 6.55, 6.83], [-1.03, 5.08, 7.05], [-1.03, 2.51, 7.25], [-3.09, 4.31, 8.41], [-3.09, 1.73, 8.71], [-1.04, 6.5, 9.31], [-1.03, 3.17, 10.35], [-3.09, 5.12, 10.88], [1.03, 7.72, 11.22], [-1.03, 5.76, 12.3], [-1.03, 1.62, 12.64], [-3.1, 3.57, 13.18], [1.03, 6.95, 14.24], [-1.03, 4.99, 14.77], [-1.03, 2.39, 15.12], [-3.1, 4.36, 16.21], [-3.1, 1.75, 16.56], [-1.03, 6.55, 17.09], [-1.03, 3.17, 18.15], [-3.1, 5.13, 18.68], [1.03, 7.73, 19.03], [-1.04, 5.66, 20.19], [-1.03, 1.56, 20.47], [-3.04, 3.59, 21.03], [1.11, 6.77, 21.96], [-1.08, 4.75, 22.71], [-1.15, 2.07, 23.05], [-3.45, 3.96, 24.71], [0.78, 8.09, 24.35], [-1.18, 7.18, 23.17], [-0.65, 7.16, 46.12], [-4.55, 2.87, 46.93], [-3.18, 3.58, 44.58], [-2.37, 6.3, 44.39], [-1.01, 6.97, 42.23], [-4.59, 2.82, 42.23], [-3.09, 3.63, 40.0], [-2.31, 6.34, 40.0], [-1.01, 6.97, 37.77], [-4.59, 2.82, 37.77], [-3.09, 3.63, 35.55], [-2.31, 6.34, 35.55], [-1.01, 6.97, 33.32], [-4.59, 2.82, 33.32], [-3.17, 3.73, 31.06], [-2.25, 6.41, 31.01], [-0.83, 7.09, 28.87], [-4.56, 3.0, 28.69], [-3.01, 4.08, 26.54], [-1.86, 6.61, 26.5], [1.0, 3.11, 46.12], [1.23, 5.57, 46.93], [2.59, 6.28, 44.58], [-0.72, 2.26, 44.39], [0.64, 2.92, 42.23], [1.18, 5.52, 42.23], [2.68, 6.33, 40.0], [-0.65, 2.29, 40.0], [0.64, 2.92, 37.77], [1.18, 5.52, 37.77], [2.68, 6.33, 35.55], [-0.65, 2.29, 35.55], [0.64, 2.92, 33.32], [1.18, 5.52, 33.32], [2.67, 6.34, 31.1], [-0.77, 2.31, 31.19], [0.53, 2.93, 29.02], [1.27, 5.49, 28.81], [2.91, 6.18, 26.66], [-0.84, 2.3, 26.87], [-8.08, 8.51, 46.12], [-7.85, 10.96, 46.93], [-10.61, 4.93, 44.58], [-9.8, 7.65, 44.39], [-8.44, 8.31, 42.23], [-7.9, 10.92, 42.23], [-10.52, 4.98, 40.0], [-9.73, 7.68, 40.0], [-8.44, 8.31, 37.77], [-7.9, 10.92, 37.77], [-10.52, 4.98, 35.55], [-9.73, 7.68, 35.55], [-8.44, 8.31, 33.32], [-7.9, 10.92, 33.32], [-10.54, 4.93, 31.06], [-9.73, 7.64, 31.11], [-8.46, 8.29, 28.9], [-7.88, 10.88, 28.79], [-10.7, 4.96, 26.41], [-9.87, 7.63, 26.76], [-13.85, 5.81, 46.12], [-13.63, 8.27, 46.93], [-12.26, 8.98, 44.58], [-11.45, 11.7, 44.39], [-10.09, 12.36, 42.23], [-13.67, 8.22, 42.23], [-12.17, 9.03, 40.0], [-11.39, 11.73, 40.0], [-10.09, 12.36, 37.77], [-13.67, 8.22, 37.77], [-12.17, 9.03, 35.55], [-11.39, 11.73, 35.55], [-10.09, 12.36, 33.32], [-13.67, 8.22, 33.32], [-12.13, 9.03, 31.16], [-11.41, 11.72, 31.14], [-10.09, 12.28, 28.95], [-13.82, 8.18, 29.09], [-12.33, 9.15, 27.03], [-11.09, 11.71, 26.62], [-6.43, 4.46, 46.12], [-6.2, 6.92, 46.93], [-4.84, 7.63, 44.58], [-8.15, 3.61, 44.39], [-6.79, 4.27, 42.23], [-6.25, 6.87, 42.23], [-4.74, 7.68, 40.0], [-8.08, 3.64, 40.0], [-6.79, 4.27, 37.77], [-6.25, 6.87, 37.77], [-4.74, 7.68, 35.55], [-8.08, 3.64, 35.55], [-6.79, 4.27, 33.32], [-6.25, 6.87, 33.32], [-4.77, 7.62, 31.05], [-8.11, 3.58, 31.13], [-6.92, 4.16, 28.87], [-6.3, 6.75, 28.81], [-4.6, 7.42, 26.73], [-8.31, 3.49, 26.73]], "relaxed_positions_A": [[-11.34, 6.55, 6.83], [-9.28, 11.82, 7.05], [-9.28, 9.26, 7.25], [-11.35, 11.06, 8.41], [-11.35, 8.48, 8.71], [-13.42, 6.5, 9.31], [-9.29, 9.92, 10.35], [-11.35, 11.87, 10.88], [-11.35, 7.72, 11.22], [-13.41, 5.76, 12.3], [-9.29, 8.37, 12.64], [-11.35, 10.32, 13.18], [-11.35, 6.95, 14.24], [-9.29, 11.74, 14.77], [-9.29, 9.14, 15.12], [-11.35, 11.1, 16.21], [-11.35, 8.5, 16.56], [-13.41, 6.55, 17.09], [-9.29, 9.92, 18.15], [-11.35, 11.87, 18.68], [-11.35, 7.73, 19.03], [-13.42, 5.78, 20.05], [-9.21, 8.35, 20.59], [-11.29, 10.23, 21.16], [-11.41, 7.05, 21.87], [-9.18, 12.03, 22.48], [-8.88, 9.66, 22.95], [-11.32, 11.56, 23.62], [-11.15, 8.95, 23.84], [-13.21, 8.85, 25.45], [-7.21, 6.55, 6.83], [-9.28, 5.08, 7.05], [-5.16, 9.26, 7.25], [-7.22, 11.06, 8.41], [-7.22, 8.48, 8.71], [-9.29, 6.5, 9.31], [-5.16, 9.92, 10.35], [-11.35, 5.12, 10.88], [-7.22, 7.72, 11.22], [-9.29, 5.76, 12.3], [-5.16, 8.37, 12.64], [-7.22, 10.32, 13.18], [-7.22, 6.95, 14.24], [-9.29, 4.99, 14.77], [-5.16, 9.14, 15.12], [-7.22, 11.1, 16.21], [-7.22, 8.5, 16.56], [-9.29, 6.55, 17.09], [-5.16, 9.92, 18.15], [-11.35, 5.13, 18.68], [-7.22, 7.73, 19.03], [-9.27, 5.74, 20.13], [-5.19, 8.41, 20.43], [-7.23, 10.45, 20.95], [-7.09, 6.99, 21.96], [-9.32, 5.04, 22.58], [-5.34, 9.18, 22.99], [-7.23, 11.38, 24.73], [-7.31, 8.28, 24.45], [-9.3, 7.38, 23.32], [-3.08, 6.55, 6.83], [-5.15, 5.08, 7.05], [-5.16, 2.51, 7.25], [-7.22, 4.31, 8.41], [-3.09, 8.48, 8.71], [-5.16, 6.5, 9.31], [-5.16, 3.17, 10.35], [-7.22, 5.12, 10.88], [-3.1, 7.72, 11.22], [-5.16, 5.76, 12.3], [-1.03, 8.37, 12.64], [-7.22, 3.57, 13.18], [-3.1, 6.95, 14.24], [-5.16, 4.99, 14.77], [-5.16, 2.39, 15.12], [-7.22, 4.36, 16.21], [-3.1, 8.5, 16.56], [-5.16, 6.55, 17.09], [-5.16, 3.17, 18.15], [-7.22, 5.13, 18.68], [-3.1, 7.73, 19.03], [-5.17, 5.77, 20.1], [-1.01, 8.27, 20.61], [-7.22, 3.53, 21.2], [-3.34, 7.1, 21.88], [-5.07, 5.2, 22.61], [-4.89, 2.74, 22.89], [-7.17, 4.77, 23.84], [-2.98, 8.82, 23.92], [-5.03, 7.02, 24.97], [-15.46, 6.55, 6.83], [3.1, 5.08, 7.05], [-13.41, 9.26, 7.25], [1.03, 4.31, 8.41], [1.03, 1.73, 8.71], [3.09, 6.5, 9.31], [-13.42, 9.92, 10.35], [1.03, 5.12, 10.88], [-15.48, 7.72, 11.22], [3.1, 5.76, 12.3], [-13.41, 8.37, 12.64], [1.03, 3.57, 13.18], [-15.48, 6.95, 14.24], [-13.41, 11.74, 14.77], [-13.41, 9.14, 15.12], [1.03, 4.36, 16.21], [1.03, 1.75, 16.56], [3.1, 6.55, 17.09], [-13.41, 9.92, 18.15], [1.03, 5.13, 18.68], [-15.48, 7.73, 19.03], [3.09, 5.66, 20.11], [-13.43, 8.37, 20.34], [0.97, 3.51, 20.93], [-15.47, 6.92, 21.81], [2.95, 4.84, 22.56], [-13.48, 8.83, 22.85], [0.98, 3.89, 23.86], [-15.48, 8.05, 24.33], [2.61, 6.25, 24.85], [1.05, 6.55, 6.83], [-1.03, 5.08, 7.05], [-1.03, 2.51, 7.25], [-3.09, 4.31, 8.41], [-3.09, 1.73, 8.71], [-1.04, 6.5, 9.31], [-1.03, 3.17, 10.35], [-3.09, 5.12, 10.88], [1.03, 7.72, 11.22], [-1.03, 5.76, 12.3], [-1.03, 1.62, 12.64], [-3.1, 3.57, 13.18], [1.03, 6.95, 14.24], [-1.03, 4.99, 14.77], [-1.03, 2.39, 15.12], [-3.1, 4.36, 16.21], [-3.1, 1.75, 16.56], [-1.03, 6.55, 17.09], [-1.03, 3.17, 18.15], [-3.1, 5.13, 18.68], [1.03, 7.73, 19.03], [-1.04, 5.65, 20.21], [-1.03, 1.55, 20.46], [-3.03, 3.58, 21.03], [1.09, 6.74, 21.98], [-1.06, 4.74, 22.65], [-1.18, 2.05, 23.08], [-3.63, 3.92, 24.84], [0.77, 8.05, 24.36], [-1.2, 7.17, 23.18], [-0.62, 7.17, 46.16], [-4.52, 2.88, 46.98], [-3.16, 3.6, 44.63], [-2.35, 6.32, 44.43], [-0.98, 6.98, 42.28], [-4.57, 2.84, 42.28], [-3.07, 3.64, 40.05], [-2.28, 6.35, 40.05], [-0.98, 6.98, 37.82], [-4.57, 2.84, 37.82], [-3.07, 3.64, 35.59], [-2.28, 6.35, 35.59], [-0.98, 6.98, 33.36], [-4.57, 2.84, 33.36], [-3.16, 3.74, 31.09], [-2.24, 6.41, 31.08], [-0.83, 7.1, 28.92], [-4.57, 3.0, 28.76], [-3.05, 4.07, 26.58], [-1.86, 6.61, 26.56], [1.03, 3.12, 46.16], [1.26, 5.58, 46.98], [2.62, 6.3, 44.63], [-0.7, 2.27, 44.43], [0.67, 2.93, 42.28], [1.21, 5.54, 42.28], [2.71, 6.34, 40.05], [-0.63, 2.3, 40.05], [0.67, 2.93, 37.82], [1.21, 5.54, 37.82], [2.71, 6.34, 35.59], [-0.63, 2.3, 35.59], [0.67, 2.93, 33.36], [1.21, 5.54, 33.36], [2.68, 6.35, 31.12], [-0.75, 2.32, 31.24], [0.54, 2.93, 29.06], [1.27, 5.49, 28.84], [2.93, 6.2, 26.7], [-0.85, 2.31, 26.92], [-8.05, 8.52, 46.16], [-7.82, 10.98, 46.98], [-10.59, 4.95, 44.63], [-9.78, 7.67, 44.43], [-8.41, 8.33, 42.28], [-7.87, 10.93, 42.28], [-10.5, 4.99, 40.05], [-9.71, 7.7, 40.05], [-8.41, 8.33, 37.82], [-7.87, 10.93, 37.82], [-10.5, 4.99, 35.59], [-9.71, 7.7, 35.59], [-8.41, 8.33, 33.36], [-7.87, 10.93, 33.36], [-10.52, 4.95, 31.09], [-9.71, 7.66, 31.16], [-8.47, 8.3, 28.93], [-7.86, 10.89, 28.84], [-10.71, 4.97, 26.44], [-9.91, 7.66, 26.81], [-13.83, 5.82, 46.16], [-13.6, 8.28, 46.98], [-12.24, 8.99, 44.63], [-11.43, 11.71, 44.43], [-10.06, 12.38, 42.28], [-13.65, 8.24, 42.28], [-12.15, 9.04, 40.05], [-11.36, 11.75, 40.05], [-10.06, 12.38, 37.82], [-13.65, 8.24, 37.82], [-12.15, 9.04, 35.59], [-11.36, 11.75, 35.59], [-10.06, 12.38, 33.36], [-13.65, 8.24, 33.36], [-12.12, 9.05, 31.18], [-11.39, 11.74, 31.2], [-10.08, 12.28, 29.0], [-13.79, 8.2, 29.12], [-12.35, 9.2, 27.03], [-11.07, 11.74, 26.67], [-6.4, 4.47, 46.16], [-6.17, 6.93, 46.98], [-4.81, 7.65, 44.63], [-8.13, 3.62, 44.43], [-6.76, 4.28, 42.28], [-6.22, 6.89, 42.28], [-4.72, 7.69, 40.05], [-8.06, 3.65, 40.05], [-6.76, 4.28, 37.82], [-6.22, 6.89, 37.82], [-4.72, 7.69, 35.59], [-8.06, 3.65, 35.59], [-6.76, 4.28, 33.36], [-6.22, 6.89, 33.36], [-4.77, 7.63, 31.06], [-8.1, 3.58, 31.19], [-6.94, 4.15, 28.92], [-6.31, 6.76, 28.83], [-4.57, 7.42, 26.77], [-8.32, 3.49, 26.78]], "largest_force_eV_per_A": 0.047}, "notes_on_the_results": {"warnings": ["The joined cell has rearranged, moving an atom of H in BaH₂ by 2.4 Å, and another search could end elsewhere."]}, "run_times": ["structure search with the learned potential PET-MAD and D3 (250 atoms): 669 s on 16 vCPUs (AMD EPYC).", "r²SCAN+rVV10 potentials and edges of a bulk crystal in our DFT code, 2 runs (4 to 12 atoms): 5 to 6 s each on 16 vCPUs (AMD EPYC).", "HSE06 band edges of a bulk crystal in our DFT code, 2 runs (4 to 12 atoms): 8 to 14 s each on 16 vCPUs (AMD EPYC, Intel Xeon).", "r²SCAN+rVV10 relaxation of a slab in our DFT code, 5 runs (100 to 250 atoms): 75 to 1,150 s each on 16 vCPUs (AMD EPYC, Intel Xeon).", "r²SCAN+rVV10 single point of a slab in our DFT code, 2 runs (250 atoms): 277 to 312 s each on 60 vCPUs (Intel Xeon).", "r²SCAN+rVV10 single point of a slab in our DFT code, 3 runs (100 to 150 atoms): 67 to 255 s each on 16 vCPUs (Intel Xeon)."]}